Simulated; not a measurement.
{"reaction": "B(CH3)3 + O → B(CH2)(CH3)2 + OH", "what": "Abstraction in the gas: O takes H from C.", "about": "One reaction of two uncharged molecules in the gas. The first is a precursor for atomic layer or chemical vapour deposition, a fragment of one or the product of its earlier exchanges, and the other a co-reactant, etchant, by-product or radical that it may meet. Such reactions run where doses overlap, and are only analogues of those on a surface. The reaction was listed by rule, so the same pair may react faster in another way, and its molecules may never have been made. Each is taken as a monomer, though some, such as BH3 and many of Al's, dimerise. Formulas show which atoms are joined, and no multiple bonds.", "method": {"program": "PySCF 2.15.1, in Gaussian basis sets with density fitting. Elements beyond Kr have scalar-relativistic core potentials, and lighter ones no relativity.", "search": "The learned potential OrbMol-v2 searched each molecule's shapes, conformers and spins. It sought the path from random guesses with the bonds half made, and by drawing the free molecules together, and followed each saddle down on both sides. Isomers of one complex are taken to interconvert freely.", "structures": "The lowest few forms of each molecule and the lowest path's saddles were relaxed in ωB97X-D3(BJ), in def2-TZVP with def2-SVP on C and H. So were that path's intermediates, and the reactants' complex and the deepest one where the potential binds them by over 34 kJ/mol, in one whole spin. That functional also gave the harmonic vibrations (by finite differences), the dipoles, the Mayer bond orders and the Hirshfeld charges, whose free atoms are spherical, spin-restricted Hartree–Fock ones.", "energies": "Single points on those structures in def2-TZVPD, with no counterpoise correction. ωB97M-V is the main method, and each molecule has the spin that is lowest in it. Open shells are unrestricted, and so is a singlet saddle, pair's complex or molecule with a partly filled d shell, where ωB97X-D3(BJ) finds that lower. Those states were tested for stability only in that functional, from which the others start. The d⁰ molecules of Cr, Ru and Os were tested too, unless a doubt says otherwise, but are taken as open shells only where all four functionals prefer that by 8 kJ/mol or more, since exact exchange favours it. Other singlet molecules are restricted and untested. r²SCAN has no exact exchange, and usually puts barriers too low. Spin–orbit coupling is left out, but for the levels of free O, OH and halogen atoms, which are from separate first-order PBE0 runs in our DFT code.", "CCSD(T)": "On restricted Hartree–Fock orbitals with a frozen core, in def2-TZVPP, plus MP2's change on going to def2-QZVPP. It isn't extrapolated to a complete basis. Transition metals' outer s and p shells, and the d shells of Ga to Br and In to I, are correlated in these valence bases with no counterpoise correction, which overbinds their saddles and complexes (by up to 26 kJ/mol, or 39%, in a few tests in MP2).", "thermal_terms": "Ideal gases at 1 bar, of rigid rotors with unscaled harmonic vibrations, each in one conformer. The entropy of modes under about 100 cm⁻¹ is damped by Grimme's formula. All the methods share these terms.", "rates": "Transition-state theory from the free reactants over each saddle, with Eckart's tunnelling. That is in series with their meeting, as hard spheres 5 Å across, and with the products' parting, by detailed balance with such a meeting (or for a single product, with its falling apart at kT/h). They're forward rates, in the limit of high pressure, with any complex in a steady state. An error of 10 kJ/mol changes one eightfold at 300 °C. The shared entropies' error can be tenfold too, and isn't in the spread."}, "known_errors": ["Against measurements on small molecules, ωB97M-V missed three of our five marks. Its reaction enthalpies are off by 7 kJ/mol on average (8%) in 27 cases with no transition metal, which passed, and by 20 (24%) in 14 with one, which missed. Its 16 rates of abstraction are off threefold on average, which passed. Its 12 other rates are off twentyfold, and their changes between like cases by 106%, which missed. The worst are its only two of transition metals: Ti(NMe2)4 with NH3 is ten million times too slow, for no known reason, and Fe(CO)4 with H2, which changes spin, 20,000 times too fast. Its 20 activation energies are off by 7 kJ/mol (42%), which missed. In that order CCSD(T), which lacks that Ti case, is off by 6%, 16%, elevenfold, eightfold and 21%. Four more cases have no calculated rate. Nearly all the rates are of silanes and germanes, and none is of Mo, W, Ru, Rh or Ir, nor of an exchange between centres, a silylation, an addition to an oxo or a transfer of O.", "In 47 random cases with a rate, most of them small, a separate search from other random starts gave one over ten times higher in 1 (2%), by 300,000 times, and over ten times lower in 2.", "DFT refines only the potential's lowest saddle for a stage, unless that fails. "], "molecules": {"B(CH3)3": {"spin": "singlet", "reacting_bonds": ["C–H 1.11 Å, order 0.91"], "charges_e": ["C -0.22"], "dipole_D": 0.02, "symmetry_number": 6}, "O": {"spin": "triplet", "dipole_D": 0.0, "symmetry_number": 1}, "B(CH2)(CH3)2": {"spin": "doublet", "dipole_D": 0.38, "symmetry_number": 2}, "OH": {"spin": "doublet", "reacting_bonds": ["O–H 0.98 Å, order 0.99"], "charges_e": ["O -0.17"], "dipole_D": 1.75, "symmetry_number": 1}}, "reaction_enthalpy_at_298_K_kJ_mol": {"ωB97M-V": -29.1, "PW6B95-D3(BJ)": -27.4, "PBE0-D3(BJ)": -33.2, "r²SCAN-D4": -48.8, "CCSD(T)": -24.6, "range": "24.2 kJ/mol, 74% of their mean size", "signs": "agree"}, "of_which_zero_point_kJ_mol": -10.1, "reaction_entropy_at_298_K_J_mol_K": 30.6, "ωB97M-V_reaction_free_energy_at_1_bar_kJ_mol": {"100 °C": -40.9, "200 °C": -44.7, "300 °C": -48.7, "400 °C": -52.8}, "paths": [{"whole_spin": "triplet", "tries": 264, "path": "The lowest found. A lower one may exist.", "stages": [{"saddle_between": "the reactants' complex and the products' complex, by descents in DFT", "imaginary_mode_cm-1": "1315i", "enthalpy_over_the_free_reactants_at_298_K_kJ_mol": {"ωB97M-V": 11.7, "PW6B95-D3(BJ)": 2.4, "PBE0-D3(BJ)": -5.4, "r²SCAN-D4": -25.6, "CCSD(T)": 25.1, "range": "50.7 kJ/mol, 361% of their mean size", "signs": "differ"}, "of_which_zero_point_kJ_mol": -13.7, "entropy_at_298_K_J_mol_K": -110.3, "parting": ["C–H 1.26 Å, order 0.60"], "forming": ["O–H 1.28 Å, order 0.41"], "charge_on_the_first_reactants_atoms_e": 0.11, "spin_on_them": 0.49, "structure_Å": "C 0.00 0.00 0.00; H 0.60 -0.90 0.19; H -1.06 -0.31 0.13; H 0.21 0.75 0.78; B 0.12 0.53 -1.48; C -0.06 2.06 -1.77; H 0.08 2.79 -0.97; H -1.32 2.03 -1.88; H 0.23 2.46 -2.75; C 0.37 -0.46 -2.67; H 1.47 -0.50 -2.82; H -0.06 -0.12 -3.63; H 0.05 -1.49 -2.47; O -2.59 2.01 -1.99"}]}], "rates": {"°C": [100, 200, 300, 400], "log10_rate_constant_cm3_per_molecule_and_s": {"ωB97M-V": [-13.4, -13.0, -12.7, -12.5], "PW6B95-D3(BJ)": [-12.2, -12.1, -11.9, -11.8], "PBE0-D3(BJ)": [-11.4, -11.4, -11.4, -11.3], "r²SCAN-D4": [-9.3, -9.5, -9.7, -9.8], "CCSD(T)": [-15.2, -14.5, -13.9, -13.5], "range": [5.9, 5.0, 4.2, 3.7]}, "ωB97M-V_log10_chance_per_collision": [-4.2, -3.9, -3.6, -3.4], "ωB97M-V_limited_at_300_°C_by": "a saddle", "ωB97M-V_tunnelling_factor_at_the_highest_saddle": [2.8, 1.9, 1.6, 1.4]}, "run_times": ["search over shapes, conformers and spins, with the learned potential OrbMol-v2, 3 runs (2 to 13 atoms): 9 to 24 s each on 4 vCPUs (AMD EPYC, Intel Xeon).", "ωB97X-D3(BJ) relaxations and vibrations, and single points in four functionals, in PySCF, 4 runs (1 to 13 atoms): 5 to 278 s each on 4 vCPUs (AMD EPYC, Intel Xeon).", "search for a reaction's path, with the learned potential OrbMol-v2, 2 runs (14 atoms): 287 to 482 s each on 16 vCPUs (AMD EPYC).", "ωB97X-D3(BJ) saddle search and vibrations, and single points in four functionals, in PySCF (14 atoms): 1,262 s on 4 vCPUs (AMD EPYC).", "ωB97X-D3(BJ) relaxation of a complex, in PySCF (14 atoms): 298 s on 4 vCPUs (AMD EPYC).", "CCSD(T) in a triple-zeta basis, and MP2 in that and a quadruple-zeta one, in PySCF (14 atoms): 2,259 s on 16 vCPUs (AMD EPYC).", "CCSD(T) in a triple-zeta basis, and MP2 in that and a quadruple-zeta one, in PySCF, 2 runs (12 to 13 atoms): 343 to 561 s each on 8 vCPUs (AMD EPYC).", "CCSD(T) in a triple-zeta basis, and MP2 in that and a quadruple-zeta one, in PySCF, 2 runs (1 to 2 atoms): 5 s each on 4 vCPUs (AMD EPYC)."]}